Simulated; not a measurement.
{"material": "Pbcn Rh₂O₃(100) on Pnma Cs₂S(100)", "family": "junctions of semiconductors and insulators", "design": {"substrate": "Cs2S", "film": "Rh2O3", "fit": 1}, "method": "One abrupt interface between two stoichiometric slabs in vacuum, at 0 K, with the film strained to the substrate. Indices are on the axes of each space group's standard setting. Each crystal was relaxed beforehand in r²SCAN+rVV10 in VASP. The learned potential PET-MAD ranked its faces and endings, and with D3 chose the arrangement, and but for magnetic metals and some other magnets set the film's thinning and inner displacements and each slab's far face, which DFT holds as they are. r²SCAN+rVV10 in our DFT code (PAW, 480 eV, dipole correction) relaxed up to 6 Å on each side of the interface, and the same atoms of each slab alone, for up to three pairs of endings. The values are those of the pair with the highest work of separation less the cost of its two cuts, which is the potential's less what the bare slabs gain in DFT. Band edges are those of the unstrained bulk crystals in HSE06, plus any spin–orbit shift from r²SCAN in VASP, lined up by the atoms' potentials in each slab's middle, and followed to the interface along any field there.", "check_against_measurements": {"summary": "The valence offsets were compared with published measurements on 103 pairs, whatever face was measured, and the conduction offsets on 40, many of them derived from measured gaps. They were 0.91 and 0.93 eV off (root mean square). Half of the valence offsets were within 0.38 eV, but 19 missed by over 1 eV, and the worst by 3.9 eV. Sorted afterwards, those with a face that is said to be made neutral by a partly filled plane, or with a warning of a field, did no better than predicting no change, and those with a gap of over 6 eV were about 1.2 eV off. The work and the dipole are unchecked. About a fifth of the library was added after this comparison: most of its magnets, ordered alloys and semimetals, every crystal of over 24 atoms, and those with Pr, Nd or a noble gas.", "properties": {"valence offset": {"bar": "missed, with a mean error in a change of 0.92 eV, against a bar of 0.35 and 1.76 for predicting no change", "least_change_taken_as_resolved": "0.95 eV"}, "conduction offset": {"bar": "missed, with a mean error in a change of 0.70 eV, against a bar of 0.35 and 1.42 for predicting no change", "least_change_taken_as_resolved": "0.95 eV"}}}, "warnings": ["Nothing tests how far the two crystals would react in time, or whether this interface could be grown. Other faces, endings or oxygen contents can give very different values."], "caution": "Some of these results are doubtful; see the notes after them.", "substrate": {"formula": "Cs2S", "space_group": "Pnma", "lattice_lengths_A": [8.469, 5.354, 10.415], "face": "(100)", "cells_in_the_ending": 1, "outer_planes_before_relaxing": "Cs, Cs at 1.5 Å, S₂ at 2.3 Å", "on_the_relaxed_bare_face": "each element's outermost atom lies at a depth of 0.0 Å for Cs and 1.4 Å for S", "hse06_gap_eV": 3.22, "r2scan_rvv10_gap_without_spin_orbit_coupling_eV": 2.75, "spin_orbit_coupling_included": true, "bare_ionisation_energy_eV": 2.72, "bare_electron_affinity_eV": -0.5}, "film": {"formula": "Rh2O3", "space_group": "Pbcn", "lattice_lengths_A": [7.244, 5.177, 5.38], "face": "(100)", "cells_in_the_ending": 1, "outer_planes_before_relaxing": "O₂, Rh₂ at 0.3 Å, O₂ at 1.1 Å, Rh₂ at 1.9 Å", "on_the_relaxed_bare_face": "each element's outermost atom lies at a depth of 0.0 Å for O and 0.3 Å for Rh", "note": "The lattice lengths are the unstrained crystal's, and the bare levels the strained film's.", "hse06_gap_eV": 2.56, "r2scan_rvv10_gap_without_spin_orbit_coupling_eV": 0.99, "spin_orbit_coupling_included": true, "bare_ionisation_energy_eV": 6.06, "bare_electron_affinity_eV": 3.49}, "fit": "2 cells of Rh₂O₃(100) on 1 of Cs₂S(100), with [001] along [010], in 55.8 Å² and 170 atoms; the film is strained by +0.6% and −0.5% in the plane and +0.1% along its normal", "values": {"valence_offset_eV": -0.19, "conduction_offset_eV": -0.85, "work_of_separation_J_per_m2": 0.92, "shortest_distance_across_A": 2.62, "interface_dipole_eV": 3.15, "alignment": "staggered (type II), with the lower conduction edge in Rh₂O₃ and the higher valence edge in Cs₂S"}, "standard_errors": {}, "definitions": {"valence_offset_eV": "The film's valence edge less the substrate's.", "conduction_offset_eV": "The film's conduction edge less the substrate's.", "work_of_separation_J_per_m2": "The energy to part the interface into two relaxed slabs, with the film still strained.", "shortest_distance_across_A": "The shortest distance between an atom of the substrate and one of the film.", "interface_dipole_eV": "How far joining raises the film's levels against the substrate's, from where a common vacuum level puts them."}, "search": ["the learned potential PET-MAD, with D3's dispersion, relaxed 32 placings of 2 pairs of endings, and has a work of separation of 0.91 J/m² for this one", "Cs₂S ends, before relaxing and in one cell of its face, in Cs, Cs at 1.5 Å, S₂ at 2.3 Å", "Rh₂O₃ ends, before relaxing and in one cell of its face, in O₂, Rh₂ at 0.3 Å, O₂ at 1.1 Å, Rh₂ at 1.9 Å"], "other_endings": ["in the same DFT with Cs₂S ending in Cs, Cs at 1.0 Å, S₂ at 1.9 Å, Cs at 2.8 Å, which ranks 0.06 J/m² behind: valence offset −0.33 eV, conduction offset −0.99 eV, dipole +2.79 eV and work of separation 0.83 J/m², with a bare ionisation energy of 2.93 eV for Cs₂S and Rh–S nearest across (its joined cell's furthest atom, of Cs, moved 1.26 Å; less sure, for a rearranged joined cell)"], "bonding": "shortest distance across 2.62 Å (Rh–S, the film's atom first); contacts within 1.17 times their covalent radii and 0.7 Å of both atoms' shortest: Rh–S 3.6 per nm² at 2.62–2.63 Å, O–Cs 16.1 per nm² at 2.82–3.57 Å, Rh–Cs 7.2 per nm² at 3.09–3.58 Å", "structure": {"cell_A": [[5.354, 0.0, 0.0], [0.0, 10.415, 0.0], [0.0, 0.0, 60.48]], "symbols": "Cs Cs S S Cs Cs Cs Cs S S Cs Cs Cs Cs S S Cs Cs Cs Cs S S Cs Cs Cs Cs S S Cs Cs O O Rh Rh O O Rh Rh O O O O Rh Rh O O Rh Rh O O O O Rh Rh O O Rh Rh O O O O Rh Rh O O Rh Rh O O O O Rh Rh O O Rh Rh O O O O Rh Rh O O Rh Rh O O O O Rh Rh O O Rh Rh O O O O Rh Rh O O Rh Rh O O O O Rh Rh O O Rh Rh O O O O Rh Rh O O Rh Rh O O O O Rh Rh O O Rh Rh O O O O Rh Rh O O Rh Rh O O O O Rh Rh O O Rh Rh O O O O Rh Rh O O Rh Rh O O", "substrate_atoms": 30, "positions_from_the_learned_potential_A": [[4.02, 3.32, 6.92], [1.34, 0.14, 7.79], [1.34, 3.79, 8.79], [4.01, 9.39, 9.27], [4.02, 6.1, 9.72], [4.02, 1.87, 10.91], [1.34, 8.6, 11.44], [1.34, 4.42, 12.29], [1.34, 1.16, 13.17], [4.02, 6.37, 13.3], [4.02, 9.66, 14.1], [4.02, 3.38, 15.14], [1.34, 7.03, 15.57], [1.34, 0.76, 16.61], [1.34, 4.05, 17.41], [4.02, 9.26, 17.54], [4.02, 5.97, 18.33], [4.02, 1.82, 19.37], [1.34, 8.59, 19.81], [1.34, 4.45, 20.85], [1.34, 1.16, 21.64], [4.02, 6.37, 21.77], [4.02, 9.94, 22.98], [4.01, 3.48, 23.72], [1.34, 7.04, 23.7], [1.35, 1.3, 26.97], [1.34, 4.49, 25.63], [3.94, 9.61, 28.06], [4.13, 4.85, 27.64], [1.4, 7.73, 27.39], [4.53, 2.06, 53.56], [1.85, 6.18, 53.56], [2.69, 2.74, 53.23], [0.01, 5.5, 53.23], [1.16, 3.85, 52.56], [3.84, 4.38, 52.56], [2.32, 5.4, 51.74], [5.0, 2.83, 51.74], [0.39, 6.17, 51.38], [3.07, 2.07, 51.38], [3.1, 4.66, 49.96], [0.43, 3.57, 49.96], [5.0, 5.41, 49.63], [2.32, 2.82, 49.63], [3.83, 1.77, 48.86], [1.15, 6.47, 48.86], [5.33, 2.82, 48.09], [2.66, 5.42, 48.09], [1.9, 3.56, 47.76], [4.57, 4.68, 47.76], [4.56, 2.07, 46.33], [1.9, 6.17, 46.33], [2.66, 2.81, 46.01], [5.33, 5.43, 46.01], [1.15, 3.87, 45.24], [3.84, 4.38, 45.23], [2.33, 5.42, 44.46], [5.01, 2.81, 44.46], [0.43, 6.17, 44.14], [3.09, 2.07, 44.14], [3.09, 4.68, 42.7], [0.43, 3.56, 42.71], [5.02, 5.42, 42.38], [2.33, 2.82, 42.38], [3.84, 1.77, 41.61], [1.15, 6.47, 41.6], [5.33, 2.82, 40.83], [2.66, 5.42, 40.84], [1.9, 3.56, 40.51], [4.57, 4.68, 40.51], [4.56, 2.07, 39.08], [1.9, 6.17, 39.08], [2.66, 2.81, 38.75], [5.33, 5.43, 38.76], [1.15, 3.87, 37.98], [3.84, 4.38, 37.98], [2.33, 5.42, 37.21], [5.01, 2.81, 37.21], [0.43, 6.17, 36.88], [3.09, 2.07, 36.88], [3.09, 4.68, 35.45], [0.43, 3.56, 35.45], [5.02, 5.42, 35.13], [2.33, 2.82, 35.13], [3.84, 1.77, 34.36], [1.16, 6.47, 34.36], [5.35, 2.82, 33.58], [2.66, 5.41, 33.58], [1.89, 3.56, 33.24], [4.56, 4.67, 33.25], [4.62, 2.05, 31.86], [1.88, 6.17, 31.84], [2.68, 2.8, 31.46], [5.31, 5.43, 31.47], [1.17, 3.85, 30.67], [3.82, 4.38, 30.66], [2.26, 5.45, 30.01], [5.03, 2.75, 29.99], [0.41, 6.22, 29.63], [3.22, 2.03, 29.63], [4.53, 7.26, 53.56], [1.85, 0.97, 53.56], [2.69, 7.94, 53.23], [0.01, 0.29, 53.23], [1.16, 9.06, 52.56], [3.84, 9.59, 52.56], [2.32, 0.19, 51.74], [5.0, 8.04, 51.74], [0.39, 0.96, 51.38], [3.07, 7.28, 51.38], [3.1, 9.87, 49.96], [0.43, 8.78, 49.96], [5.0, 0.2, 49.63], [2.32, 8.03, 49.63], [3.83, 6.98, 48.86], [1.15, 1.26, 48.86], [5.33, 8.03, 48.09], [2.66, 0.21, 48.09], [1.9, 8.77, 47.76], [4.57, 9.88, 47.76], [4.56, 7.28, 46.33], [1.9, 0.96, 46.33], [2.66, 8.02, 46.01], [5.33, 0.22, 46.01], [1.15, 9.07, 45.24], [3.84, 9.58, 45.23], [2.33, 0.22, 44.46], [5.01, 8.02, 44.46], [0.43, 0.96, 44.14], [3.09, 7.28, 44.14], [3.09, 9.88, 42.7], [0.43, 8.77, 42.71], [5.02, 0.21, 42.38], [2.33, 8.03, 42.38], [3.84, 6.98, 41.61], [1.15, 1.26, 41.6], [5.33, 8.03, 40.83], [2.66, 0.21, 40.84], [1.9, 8.77, 40.51], [4.57, 9.88, 40.51], [4.56, 7.28, 39.08], [1.9, 0.96, 39.08], [2.66, 8.02, 38.75], [5.33, 0.22, 38.76], [1.15, 9.07, 37.98], [3.84, 9.58, 37.98], [2.33, 0.22, 37.21], [5.01, 8.02, 37.21], [0.43, 0.96, 36.88], [3.09, 7.28, 36.88], [3.09, 9.88, 35.45], [0.43, 8.77, 35.45], [5.02, 0.21, 35.13], [2.33, 8.03, 35.13], [3.83, 6.97, 34.36], [1.16, 1.26, 34.35], [5.33, 8.03, 33.58], [2.67, 0.21, 33.58], [1.88, 8.78, 33.26], [4.59, 9.88, 33.26], [4.59, 7.27, 31.84], [1.95, 0.94, 31.81], [2.62, 8.02, 31.51], [0.07, 0.21, 31.47], [1.15, 9.08, 30.62], [3.84, 9.58, 30.8], [2.48, 0.21, 29.9], [4.84, 8.09, 29.94], [0.58, 1.02, 29.67], [3.04, 7.26, 29.67]], "relaxed_positions_A": [[4.02, 3.32, 6.92], [1.34, 0.14, 7.79], [1.34, 3.79, 8.79], [4.01, 9.39, 9.27], [4.02, 6.1, 9.72], [4.02, 1.87, 10.91], [1.34, 8.6, 11.44], [1.34, 4.42, 12.29], [1.34, 1.16, 13.17], [4.02, 6.37, 13.3], [4.02, 9.66, 14.1], [4.02, 3.38, 15.14], [1.34, 7.03, 15.57], [1.34, 0.76, 16.61], [1.34, 4.05, 17.41], [4.02, 9.26, 17.54], [4.02, 5.97, 18.33], [4.02, 1.82, 19.37], [1.34, 8.59, 19.81], [1.34, 4.45, 20.85], [1.34, 1.16, 21.64], [4.02, 6.37, 21.77], [4.01, 9.88, 22.8], [4.0, 3.42, 23.7], [1.34, 7.05, 23.68], [1.34, 1.3, 26.98], [1.32, 4.47, 25.64], [3.93, 9.6, 28.04], [4.09, 4.79, 27.63], [1.38, 7.69, 27.36], [4.54, 2.06, 53.56], [1.86, 6.18, 53.56], [2.7, 2.74, 53.23], [0.03, 5.5, 53.23], [1.17, 3.85, 52.57], [3.85, 4.38, 52.57], [2.33, 5.4, 51.75], [5.01, 2.84, 51.75], [0.4, 6.17, 51.39], [3.08, 2.07, 51.39], [3.12, 4.66, 49.96], [0.44, 3.57, 49.96], [5.02, 5.41, 49.64], [2.34, 2.82, 49.63], [3.84, 1.77, 48.87], [1.16, 6.47, 48.86], [5.34, 2.82, 48.09], [2.67, 5.42, 48.09], [1.91, 3.56, 47.77], [4.58, 4.68, 47.77], [4.57, 2.07, 46.34], [1.91, 6.17, 46.34], [2.67, 2.81, 46.01], [5.34, 5.43, 46.01], [1.16, 3.87, 45.24], [3.85, 4.38, 45.23], [2.34, 5.43, 44.46], [5.03, 2.81, 44.46], [0.44, 6.17, 44.14], [3.1, 2.07, 44.14], [3.1, 4.68, 42.71], [0.44, 3.56, 42.71], [5.03, 5.42, 42.39], [2.34, 2.82, 42.38], [3.85, 1.77, 41.61], [1.17, 6.47, 41.61], [5.34, 2.82, 40.83], [2.67, 5.42, 40.84], [1.91, 3.56, 40.51], [4.58, 4.68, 40.51], [4.57, 2.07, 39.08], [1.91, 6.17, 39.08], [2.67, 2.81, 38.76], [5.34, 5.43, 38.76], [1.16, 3.87, 37.99], [3.85, 4.38, 37.98], [2.34, 5.43, 37.21], [5.03, 2.81, 37.21], [0.44, 6.17, 36.89], [3.1, 2.07, 36.88], [3.1, 4.68, 35.45], [0.44, 3.56, 35.45], [5.03, 5.42, 35.13], [2.34, 2.82, 35.13], [3.85, 1.78, 34.36], [1.17, 6.46, 34.36], [5.36, 2.82, 33.59], [2.68, 5.41, 33.59], [1.9, 3.57, 33.25], [4.58, 4.66, 33.26], [4.63, 2.06, 31.86], [1.89, 6.17, 31.86], [2.69, 2.81, 31.49], [5.32, 5.43, 31.5], [1.18, 3.85, 30.71], [3.82, 4.39, 30.7], [2.26, 5.47, 30.02], [5.02, 2.75, 30.03], [0.41, 6.22, 29.64], [3.22, 2.04, 29.65], [4.54, 7.26, 53.56], [1.86, 0.97, 53.56], [2.7, 7.95, 53.23], [0.03, 0.29, 53.23], [1.17, 9.06, 52.57], [3.85, 9.59, 52.57], [2.33, 0.19, 51.75], [5.01, 8.04, 51.75], [0.4, 0.96, 51.39], [3.08, 7.28, 51.39], [3.12, 9.87, 49.96], [0.44, 8.78, 49.96], [5.02, 0.21, 49.64], [2.34, 8.03, 49.63], [3.84, 6.98, 48.87], [1.16, 1.26, 48.86], [5.34, 8.03, 48.09], [2.67, 0.21, 48.09], [1.91, 8.77, 47.77], [4.58, 9.88, 47.77], [4.57, 7.28, 46.34], [1.91, 0.96, 46.34], [2.67, 8.02, 46.01], [5.34, 0.22, 46.01], [1.16, 9.08, 45.24], [3.85, 9.58, 45.23], [2.34, 0.22, 44.46], [5.03, 8.02, 44.46], [0.44, 0.96, 44.14], [3.1, 7.28, 44.14], [3.1, 9.88, 42.71], [0.44, 8.77, 42.71], [5.03, 0.21, 42.39], [2.34, 8.03, 42.38], [3.85, 6.98, 41.61], [1.17, 1.26, 41.61], [5.34, 8.03, 40.83], [2.67, 0.21, 40.84], [1.91, 8.77, 40.51], [4.58, 9.88, 40.51], [4.57, 7.28, 39.08], [1.91, 0.96, 39.08], [2.67, 8.02, 38.76], [5.34, 0.22, 38.76], [1.16, 9.08, 37.99], [3.85, 9.58, 37.98], [2.34, 0.22, 37.21], [5.03, 8.02, 37.21], [0.44, 0.96, 36.89], [3.1, 7.28, 36.88], [3.1, 9.88, 35.45], [0.44, 8.77, 35.45], [5.03, 0.21, 35.13], [2.34, 8.03, 35.13], [3.85, 6.98, 34.36], [1.18, 1.26, 34.36], [5.35, 8.02, 33.59], [2.68, 0.22, 33.59], [1.89, 8.79, 33.27], [4.59, 9.87, 33.27], [4.6, 7.26, 31.86], [1.95, 0.96, 31.84], [2.63, 8.02, 31.53], [0.07, 0.21, 31.48], [1.14, 9.07, 30.65], [3.84, 9.58, 30.81], [2.45, 0.22, 29.95], [4.85, 8.08, 29.96], [0.57, 1.01, 29.68], [3.05, 7.27, 29.69]], "largest_force_eV_per_A": 0.037}, "notes_on_the_results": {"warnings": ["Alone, the slab of Cs₂S has states deep in its gap, as a face that isn't fully reconstructed does. Its bare levels, the dipole and the work may therefore be far from a real surface's, and so may the line-up where the crystals hardly bond.", "The joined cell has rearranged, moving an atom of S in Cs₂S by 2.1 Å, and another search could end elsewhere.", "Alone, the slab of Cs₂S has rearranged, moving an atom of Cs by 3.3 Å. Its bare levels are that slab's, and the work is measured against it."]}, "run_times": ["structure search with the learned potential PET-MAD and D3 (170 atoms): 521 s on 16 vCPUs (AMD EPYC).", "r²SCAN+rVV10 potentials and edges of a bulk crystal in our DFT code, 2 runs (12 to 20 atoms): 10 to 11 s each on 16 vCPUs (AMD EPYC).", "HSE06 band edges of a bulk crystal in our DFT code (12 atoms): 7 s on 16 vCPUs (AMD EPYC).", "HSE06 band edges of a bulk crystal in our DFT code (20 atoms): 6 s on 60 vCPUs (AMD EPYC).", "r²SCAN+rVV10 relaxation of a slab in our DFT code, 5 runs (30 to 170 atoms): 52 to 959 s each on 16 vCPUs (Intel Xeon).", "r²SCAN+rVV10 single point of a slab in our DFT code, 5 runs (30 to 170 atoms): 17 to 549 s each on 16 vCPUs (Intel Xeon)."]}